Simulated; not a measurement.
{"series": "Diffusion of C as an interstitial along grain boundaries of NiSi (MnP type)", "what_changes": "the boundary", "about": "These values are gathered from the members' own records, and the series may have further members that aren't given here. A pair of members is compared in the methods that have both. The methods disagree on it if two put it in opposite orders, each by more than any stated margin, and it's otherwise too close to tell if one is within that margin. Signs are counted likewise. A percentage is null where the mean size is within the margin. Agreement between methods doesn't show that they're right.", "quantities": [{"quantity": "migration barrier in the easiest direction, in eV", "methods_and_checks": ["r²SCAN forms and saddles in the DFT code, from a learned potential's search, with the other methods as single points on those structures, scaled to their own lattices. They're at 0 K, with one defect in a small periodic cell. Each migration barrier counts from the lowest state in its own cell, so a boundary that binds the mover can have a higher one than the crystal and still carry more. A migration barrier leaves out the cost of forming the defect. Antisites weren't sought beside a guest, while one of the host's own defects stands for any small group that was found with that atom less or more. Too few measurements could be compared to pass or fail our migration barriers in conducting compounds. The mean error of r²SCAN was 1.56 eV for 3 loosely measured activation energies of guests in films of TiN (205% of their size, with all of ours too high). Such measurements disagree widely, and a film may have open gaps between its grains."], "members": [{"member": "(011) twin boundary", "r²SCAN": 1.39, "PBEsol": 1.37, "RPBE": 1.21}, {"member": "(101) twin boundary", "note": "For C as an interstitial, at the boundary: its lowest form also has Ni and Si of the clean cell over 0.7 Å from any site, as when the guest pushes an atom aside or takes its place. The relaxed hops of its routes don't pass that form, so its barriers assume equilibrium between the forms, and leaving it may take more.", "r²SCAN": 1.19, "PBEsol": 1.12, "RPBE": 1.03}, {"member": "(110) twin boundary", "r²SCAN": 1.42, "PBEsol": 1.41, "RPBE": 1.2}, {"member": "(111) twin boundary", "r²SCAN": 2.1, "PBEsol": 2.01, "RPBE": 1.84}], "agreement": {"margin": 0.05, "all methods": {"on_each_member's_sign": {"agree": 4, "disagree": 0}, "on_each_pair's_order": {"agree": 5, "disagree": 0, "too_close_to_tell": 1}}, "PBEsol against r²SCAN": {"on_each_member's_sign": {"agree": 4, "disagree": 0}, "on_each_pair's_order": {"agree": 5, "disagree": 0, "too_close_to_tell": 1}, "mean_difference": -0.0475, "mean_absolute_difference_as_percent_of_the_mean_size": 3.1, "mean_absolute_difference_in_changes_between_members_as_percent_of_their_mean_size": 10.5}, "RPBE against r²SCAN": {"on_each_member's_sign": {"agree": 4, "disagree": 0}, "on_each_pair's_order": {"agree": 5, "disagree": 0, "too_close_to_tell": 1}, "mean_difference": -0.205, "mean_absolute_difference_as_percent_of_the_mean_size": 13.4, "mean_absolute_difference_in_changes_between_members_as_percent_of_their_mean_size": 12.3}}}, {"quantity": "segregation energy of the lowest state, in eV (negative where it's bound)", "methods_and_checks": ["r²SCAN forms and saddles in the DFT code, from a learned potential's search, with the other methods as single points on those structures, scaled to their own lattices. They're at 0 K, with one defect in a small periodic cell. Each migration barrier counts from the lowest state in its own cell, so a boundary that binds the mover can have a higher one than the crystal and still carry more. A migration barrier leaves out the cost of forming the defect. Antisites weren't sought beside a guest, while one of the host's own defects stands for any small group that was found with that atom less or more. Too few measurements could be compared to pass or fail our migration barriers in conducting compounds. The mean error of r²SCAN was 1.56 eV for 3 loosely measured activation energies of guests in films of TiN (205% of their size, with all of ours too high). Such measurements disagree widely, and a film may have open gaps between its grains."], "members": [{"member": "(011) twin boundary", "r²SCAN": -0.66, "PBEsol": -0.65, "RPBE": -0.59}, {"member": "(101) twin boundary", "note": "For C as an interstitial, at the boundary: its lowest form also has Ni and Si of the clean cell over 0.7 Å from any site, as when the guest pushes an atom aside or takes its place. The relaxed hops of its routes don't pass that form, so its barriers assume equilibrium between the forms, and leaving it may take more.", "r²SCAN": -1.46, "PBEsol": -1.34, "RPBE": -1.26}, {"member": "(110) twin boundary", "r²SCAN": -0.74, "PBEsol": -0.73, "RPBE": -0.67}, {"member": "(111) twin boundary", "r²SCAN": -1.7, "PBEsol": -1.76, "RPBE": -1.47}], "agreement": {"margin": 0.05, "all methods": {"on_each_member's_sign": {"agree": 4, "disagree": 0}, "on_each_pair's_order": {"agree": 6, "disagree": 0}}, "PBEsol against r²SCAN": {"on_each_member's_sign": {"agree": 4, "disagree": 0}, "on_each_pair's_order": {"agree": 6, "disagree": 0}, "mean_difference": 0.02, "mean_absolute_difference_as_percent_of_the_mean_size": 4.4, "mean_absolute_difference_in_changes_between_members_as_percent_of_their_mean_size": 14.1}, "RPBE against r²SCAN": {"on_each_member's_sign": {"agree": 4, "disagree": 0}, "on_each_pair's_order": {"agree": 6, "disagree": 0}, "mean_difference": 0.142, "mean_absolute_difference_as_percent_of_the_mean_size": 12.5, "mean_absolute_difference_in_changes_between_members_as_percent_of_their_mean_size": 15.9}}}, {"quantity": "migration barrier in the easiest direction less the perfect crystal's, in eV", "methods_and_checks": ["r²SCAN forms and saddles in the DFT code, from a learned potential's search, with the other methods as single points on those structures, scaled to their own lattices. They're at 0 K, with one defect in a small periodic cell. Each migration barrier counts from the lowest state in its own cell, so a boundary that binds the mover can have a higher one than the crystal and still carry more. A migration barrier leaves out the cost of forming the defect. Antisites weren't sought beside a guest, while one of the host's own defects stands for any small group that was found with that atom less or more. Too few measurements could be compared to pass or fail our migration barriers in conducting compounds. The mean error of r²SCAN was 1.56 eV for 3 loosely measured activation energies of guests in films of TiN (205% of their size, with all of ours too high). Such measurements disagree widely, and a film may have open gaps between its grains."], "members": [{"member": "(011) twin boundary", "r²SCAN": 0.37, "PBEsol": 0.43, "RPBE": 0.31}, {"member": "(101) twin boundary", "note": "For C as an interstitial, at the boundary: its lowest form also has Ni and Si of the clean cell over 0.7 Å from any site, as when the guest pushes an atom aside or takes its place. The relaxed hops of its routes don't pass that form, so its barriers assume equilibrium between the forms, and leaving it may take more.", "r²SCAN": 0.17, "PBEsol": 0.18, "RPBE": 0.13}, {"member": "(110) twin boundary", "r²SCAN": 0.4, "PBEsol": 0.47, "RPBE": 0.3}, {"member": "(111) twin boundary", "r²SCAN": 1.07, "PBEsol": 1.07, "RPBE": 0.94}], "agreement": {"margin": 0.05, "all methods": {"on_each_member's_sign": {"agree": 4, "disagree": 0}, "on_each_pair's_order": {"agree": 5, "disagree": 0, "too_close_to_tell": 1}}, "PBEsol against r²SCAN": {"on_each_member's_sign": {"agree": 4, "disagree": 0}, "on_each_pair's_order": {"agree": 5, "disagree": 0, "too_close_to_tell": 1}, "mean_difference": 0.035, "mean_absolute_difference_as_percent_of_the_mean_size": 7.0, "mean_absolute_difference_in_changes_between_members_as_percent_of_their_mean_size": 9.5}, "RPBE against r²SCAN": {"on_each_member's_sign": {"agree": 4, "disagree": 0}, "on_each_pair's_order": {"agree": 5, "disagree": 0, "too_close_to_tell": 1}, "mean_difference": -0.0825, "mean_absolute_difference_as_percent_of_the_mean_size": 16.4, "mean_absolute_difference_in_changes_between_members_as_percent_of_their_mean_size": 11.4}}}, {"quantity": "activation energy of that mover's dilute flux in the easiest direction less the perfect crystal's, in eV (with the segregation energy counted)", "methods_and_checks": ["r²SCAN forms and saddles in the DFT code, from a learned potential's search, with the other methods as single points on those structures, scaled to their own lattices. They're at 0 K, with one defect in a small periodic cell. Each migration barrier counts from the lowest state in its own cell, so a boundary that binds the mover can have a higher one than the crystal and still carry more. A migration barrier leaves out the cost of forming the defect. Antisites weren't sought beside a guest, while one of the host's own defects stands for any small group that was found with that atom less or more. Too few measurements could be compared to pass or fail our migration barriers in conducting compounds. The mean error of r²SCAN was 1.56 eV for 3 loosely measured activation energies of guests in films of TiN (205% of their size, with all of ours too high). Such measurements disagree widely, and a film may have open gaps between its grains."], "members": [{"member": "(011) twin boundary", "r²SCAN": -0.3, "PBEsol": -0.22, "RPBE": -0.28}, {"member": "(101) twin boundary", "note": "For C as an interstitial, at the boundary: its lowest form also has Ni and Si of the clean cell over 0.7 Å from any site, as when the guest pushes an atom aside or takes its place. The relaxed hops of its routes don't pass that form, so its barriers assume equilibrium between the forms, and leaving it may take more.", "r²SCAN": -1.29, "PBEsol": -1.16, "RPBE": -1.12}, {"member": "(110) twin boundary", "r²SCAN": -0.34, "PBEsol": -0.26, "RPBE": -0.36}, {"member": "(111) twin boundary", "r²SCAN": -0.62, "PBEsol": -0.69, "RPBE": -0.53}], "agreement": {"margin": 0.05, "all methods": {"on_each_member's_sign": {"agree": 4, "disagree": 0}, "on_each_pair's_order": {"agree": 5, "disagree": 0, "too_close_to_tell": 1}}, "PBEsol against r²SCAN": {"on_each_member's_sign": {"agree": 4, "disagree": 0}, "on_each_pair's_order": {"agree": 5, "disagree": 0, "too_close_to_tell": 1}, "mean_difference": 0.055, "mean_absolute_difference_as_percent_of_the_mean_size": 14.1, "mean_absolute_difference_in_changes_between_members_as_percent_of_their_mean_size": 18.5}, "RPBE against r²SCAN": {"on_each_member's_sign": {"agree": 4, "disagree": 0}, "on_each_pair's_order": {"agree": 5, "disagree": 0, "too_close_to_tell": 1}, "mean_difference": 0.065, "mean_absolute_difference_as_percent_of_the_mean_size": 11.8, "mean_absolute_difference_in_changes_between_members_as_percent_of_their_mean_size": 19.7}}}]}